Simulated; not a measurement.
{"material": "Pnma Mg₂SiO₄(101) on I-4 ZnIn₂Se₄(100)", "family": "junctions of semiconductors and insulators", "design": {"substrate": "ZnIn2Se4", "film": "Mg2SiO4", "fit": 1}, "method": "One abrupt interface between two stoichiometric slabs in vacuum, at 0 K, with the film strained to the substrate. Indices are on the axes of each space group's standard setting. Each crystal was relaxed beforehand in r²SCAN+rVV10 in VASP. The learned potential PET-MAD ranked its faces and endings, and with D3 chose the arrangement, and but for magnetic metals and some other magnets set the film's thinning and inner displacements and each slab's far face, which DFT holds as they are. r²SCAN+rVV10 in our DFT code (PAW, 480 eV, dipole correction) relaxed up to 6 Å on each side of the interface, and the same atoms of each slab alone, for up to three pairs of endings. The values are those of the pair with the highest work of separation less the cost of its two cuts, which is the potential's less what the bare slabs gain in DFT. Band edges are those of the unstrained bulk crystals in HSE06, plus any spin–orbit shift from r²SCAN in VASP, lined up by the atoms' potentials in each slab's middle, and followed to the interface along any field there.", "check_against_measurements": {"summary": "The valence offsets were compared with published measurements on 103 pairs, whatever face was measured, and the conduction offsets on 40, many of them derived from measured gaps. They were 0.91 and 0.93 eV off (root mean square). Half of the valence offsets were within 0.38 eV, but 19 missed by over 1 eV, and the worst by 3.9 eV. Sorted afterwards, those with a face that is said to be made neutral by a partly filled plane, or with a warning of a field, did no better than predicting no change, and those with a gap of over 6 eV were about 1.2 eV off. The work and the dipole are unchecked. About a fifth of the library was added after this comparison: most of its magnets, ordered alloys and semimetals, every crystal of over 24 atoms, and those with Pr, Nd or a noble gas.", "properties": {"valence offset": {"bar": "missed, with a mean error in a change of 0.92 eV, against a bar of 0.35 and 1.76 for predicting no change", "least_change_taken_as_resolved": "0.95 eV"}, "conduction offset": {"bar": "missed, with a mean error in a change of 0.70 eV, against a bar of 0.35 and 1.42 for predicting no change", "least_change_taken_as_resolved": "0.95 eV"}}}, "known_limit": "Our DFT code often warns that a k-mesh, which is shifted off Γ, lacks the crystal's symmetry. For 107 bulk crystals with that warning, the HSE06 gaps were within 0.1 eV of VASP's. Its effect on the slabs is untested.", "warnings": ["Only those faces of Mg₂SiO₄ that have small cells were tried, so it may have one of lower energy.", "Nothing tests how far the two crystals would react in time, or whether this interface could be grown. Other faces, endings or oxygen contents can give very different values."], "caution": "Some of these results are doubtful; see the notes after them.", "substrate": {"formula": "ZnIn2Se4", "space_group": "I-4", "lattice_lengths_A": [5.704, 5.704, 11.548], "face": "(100)", "cells_in_the_ending": 1, "outer_planes_before_relaxing": "Se₂, ZnIn₂ at 1.6 Å, Se₃ at 3.0 Å (the cut goes through a plane of Se₃, and leaves it partly filled, with Se₂)", "on_the_relaxed_bare_face": "each element's outermost atom lies at a depth of 0.0 Å for Se, 1.3 Å for In and 2.0 Å for Zn", "hse06_gap_eV": 1.82, "r2scan_rvv10_gap_without_spin_orbit_coupling_eV": 1.47, "spin_orbit_coupling_included": true, "bare_ionisation_energy_eV": 6.76, "bare_electron_affinity_eV": 4.95}, "film": {"formula": "Mg2SiO4", "space_group": "Pnma", "lattice_lengths_A": [10.116, 5.941, 4.739], "face": "(101)", "cells_in_the_ending": 1, "outer_planes_before_relaxing": "Mg₂, O₃ at 0.5 Å, Mg₂O at 1.1 Å, SiO₂ at 1.4 Å (the cut goes through a plane of Mg₄, and leaves it partly filled, with Mg₂)", "on_the_relaxed_bare_face": "each element's outermost atom lies at a depth of 0.0 Å for O, 0.0 Å for Mg and 0.8 Å for Si", "note": "The lattice lengths are the unstrained crystal's, and the bare levels the strained film's.", "hse06_gap_eV": 6.78, "r2scan_rvv10_gap_without_spin_orbit_coupling_eV": 5.67, "spin_orbit_coupling_included": false, "bare_ionisation_energy_eV": 6.51, "bare_electron_affinity_eV": -0.27}, "fit": "1 cell of Mg₂SiO₄(101) on 1 of ZnIn₂Se₄(100), with [010] along [010], in 65.9 Å² and 196 atoms; the film is strained by +3.4% and −4.0% in the plane and +0.3% along its normal", "values": {"valence_offset_eV": -1.7, "conduction_offset_eV": 3.27, "work_of_separation_J_per_m2": 0.63, "shortest_distance_across_A": 2.14, "interface_dipole_eV": -1.95, "alignment": "straddling (type I), with the lower conduction edge in ZnIn₂Se₄ and the higher valence edge in ZnIn₂Se₄"}, "standard_errors": {}, "definitions": {"valence_offset_eV": "The film's valence edge less the substrate's.", "conduction_offset_eV": "The film's conduction edge less the substrate's.", "work_of_separation_J_per_m2": "The energy to part the interface into two relaxed slabs, with the film still strained.", "shortest_distance_across_A": "The shortest distance between an atom of the substrate and one of the film.", "interface_dipole_eV": "How far joining raises the film's levels against the substrate's, from where a common vacuum level puts them."}, "search": ["the learned potential PET-MAD, with D3's dispersion, relaxed 32 placings, and has a work of separation of 0.64 J/m² for this one", "ZnIn₂Se₄ ends, before relaxing and in one cell of its face, in Se₂, ZnIn₂ at 1.6 Å, Se₃ at 3.0 Å (the cut goes through a plane of Se₃, and leaves it partly filled, with Se₂)", "Mg₂SiO₄ ends, before relaxing and in one cell of its face, in Mg₂, O₃ at 0.5 Å, Mg₂O at 1.1 Å, SiO₂ at 1.4 Å (the cut goes through a plane of Mg₄, and leaves it partly filled, with Mg₂)"], "other_endings": [], "bonding": "shortest distance across 2.14 Å (O–In, the film's atom first); contacts within 1.17 times their covalent radii and 0.7 Å of both atoms' shortest: O–In 3.0 per nm² at 2.14–2.27 Å, Mg–Se 3.0 per nm² at 2.58–2.63 Å", "structure": {"cell_A": [[5.704, 0.0, 0.0], [0.0, 11.548, 0.0], [0.0, 0.0, 60.48]], "symbols": "Se Se Zn In In Se Se Se Se Zn In In Se Se Se Se Zn In In Se Se Se Se Zn In In Se Se Se Se Zn In In Se Se Se Se Zn In In Se Se Se Se Zn In In Se Se Se Se Zn In In Se Se Mg Mg O O O O Mg Mg O O Si O O Si Si O O Si O O Mg Mg O O O O Mg Mg Mg Mg O O O O Mg Mg O O Si O O Si Si O O Si O O Mg Mg O O O O Mg Mg Mg Mg O O O O Mg Mg O O Si O O Si Si O O Si O O Mg Mg O O O O Mg Mg Mg Mg O O O O Mg Mg O O Si O O Si Si O O Si O O Mg Mg O O O O Mg Mg Mg Mg O O O O Mg Mg O O Si O O Si Si O O Si O O Mg Mg O O O O Mg Mg", "substrate_atoms": 56, "positions_from_the_learned_potential_A": [[4.33, 10.2, 7.16], [1.54, 7.04, 7.21], [2.51, 6.18, 9.12], [3.22, 11.06, 9.21], [0.02, 8.53, 8.53], [1.35, 4.26, 10.09], [4.47, 1.53, 10.21], [4.18, 7.36, 10.36], [1.33, 9.95, 10.46], [0.01, 0.02, 11.75], [5.69, 5.77, 11.73], [2.84, 2.9, 11.73], [4.2, 10.03, 12.96], [1.62, 7.29, 13.08], [1.23, 1.52, 13.23], [4.35, 4.26, 13.35], [2.85, 5.77, 14.58], [2.85, 0.0, 14.58], [5.7, 8.66, 14.58], [1.35, 4.26, 15.81], [4.48, 1.52, 15.93], [4.08, 7.29, 16.09], [1.5, 10.03, 16.21], [5.7, 0.0, 17.44], [5.7, 5.77, 17.44], [2.85, 2.89, 17.44], [4.2, 10.03, 18.66], [1.62, 7.29, 18.79], [1.23, 1.52, 18.94], [4.35, 4.26, 19.06], [2.85, 5.77, 20.29], [2.85, 0.0, 20.29], [5.7, 8.66, 20.29], [1.35, 4.26, 21.52], [4.48, 1.52, 21.64], [4.08, 7.29, 21.79], [1.5, 10.03, 21.91], [5.7, 0.0, 23.14], [5.7, 5.77, 23.14], [2.85, 2.89, 23.14], [4.2, 10.03, 24.37], [1.62, 7.29, 24.49], [1.24, 1.5, 24.66], [4.36, 4.27, 24.76], [2.72, 5.71, 25.96], [2.92, 0.06, 26.02], [5.68, 8.61, 25.95], [1.83, 4.07, 27.45], [4.14, 1.49, 27.84], [4.09, 7.24, 27.47], [1.59, 9.89, 27.54], [0.14, 11.54, 28.35], [5.43, 5.15, 28.07], [4.5, 2.18, 30.83], [0.67, 0.43, 30.63], [4.37, 4.74, 30.38], [2.64, 0.58, 53.3], [3.99, 7.02, 53.32], [0.08, 8.15, 53.19], [2.87, 8.62, 53.29], [1.49, 2.02, 53.18], [4.3, 1.56, 52.75], [4.51, 9.4, 52.28], [4.47, 3.52, 52.29], [4.63, 5.54, 52.25], [2.04, 6.39, 52.4], [1.56, 7.94, 52.49], [0.07, 10.96, 51.86], [3.25, 10.99, 51.85], [1.57, 2.53, 51.68], [4.57, 0.45, 51.57], [0.33, 3.45, 51.2], [2.84, 3.49, 51.28], [4.53, 6.29, 50.81], [4.42, 7.95, 50.88], [1.56, 8.59, 50.93], [1.62, 10.76, 50.61], [1.69, 5.15, 50.77], [1.65, 1.36, 50.49], [4.52, 1.08, 50.07], [0.14, 6.07, 49.87], [3.27, 5.97, 49.84], [3.06, 2.4, 49.44], [3.0, 8.08, 49.47], [0.19, 8.16, 49.46], [0.24, 2.38, 49.39], [0.35, 10.25, 48.95], [2.9, 10.25, 48.97], [1.64, 3.69, 48.8], [4.49, 3.43, 48.42], [4.48, 11.31, 48.27], [4.48, 5.5, 48.24], [4.49, 7.74, 48.02], [1.63, 8.24, 47.98], [1.63, 9.9, 47.99], [0.06, 1.39, 47.54], [3.21, 1.39, 47.54], [1.63, 4.42, 47.38], [4.48, 2.35, 47.17], [0.36, 5.38, 47.01], [2.91, 5.38, 47.01], [4.48, 8.42, 46.56], [4.49, 10.08, 46.57], [1.63, 10.58, 46.53], [1.63, 1.27, 46.31], [1.63, 7.03, 46.3], [1.63, 3.36, 46.11], [4.48, 3.05, 45.72], [0.06, 8.09, 45.59], [3.21, 8.09, 45.59], [3.06, 4.42, 45.12], [3.06, 10.2, 45.12], [0.21, 10.2, 45.12], [0.21, 4.42, 45.12], [0.35, 0.76, 44.66], [2.91, 0.76, 44.66], [1.63, 5.8, 44.53], [4.49, 5.49, 44.14], [4.49, 1.82, 43.95], [4.48, 7.58, 43.94], [4.49, 9.82, 43.72], [1.63, 10.32, 43.68], [1.63, 0.43, 43.69], [0.06, 3.47, 43.24], [3.21, 3.47, 43.24], [1.63, 6.5, 43.07], [4.48, 4.43, 42.87], [0.36, 7.46, 42.71], [2.91, 7.46, 42.71], [4.48, 10.5, 42.26], [4.49, 0.61, 42.27], [1.63, 1.11, 42.22], [1.63, 3.35, 42.0], [1.63, 9.11, 42.0], [1.63, 5.44, 41.8], [4.48, 5.13, 41.41], [0.06, 10.17, 41.29], [3.21, 10.17, 41.29], [3.06, 6.5, 40.82], [3.06, 0.73, 40.82], [0.21, 0.73, 40.82], [0.21, 6.5, 40.82], [0.35, 2.84, 40.35], [2.91, 2.84, 40.35], [1.63, 7.88, 40.23], [4.49, 7.57, 39.84], [4.49, 3.9, 39.64], [4.48, 9.66, 39.64], [4.49, 0.35, 39.42], [1.63, 0.85, 39.37], [1.63, 2.51, 39.38], [0.06, 5.55, 38.93], [3.21, 5.55, 38.94], [1.63, 8.58, 38.77], [4.48, 6.51, 38.57], [0.36, 9.54, 38.4], [2.91, 9.54, 38.4], [4.48, 1.03, 37.95], [4.49, 2.68, 37.96], [1.63, 3.19, 37.92], [1.63, 5.42, 37.7], [1.63, 11.17, 37.65], [1.63, 7.5, 37.52], [4.48, 7.22, 37.14], [0.05, 0.68, 36.98], [3.2, 0.68, 37.01], [3.06, 8.58, 36.53], [3.06, 2.79, 36.5], [0.2, 2.8, 36.49], [0.19, 8.57, 36.51], [0.36, 4.88, 36.08], [2.89, 4.91, 36.07], [1.62, 9.9, 35.9], [4.48, 9.59, 35.48], [4.47, 5.89, 35.35], [4.46, 0.14, 35.29], [4.47, 2.33, 35.1], [1.65, 2.95, 35.02], [1.63, 4.62, 35.07], [5.7, 7.48, 34.71], [3.21, 7.5, 34.74], [1.65, 10.56, 34.39], [4.45, 8.45, 34.26], [0.33, 11.52, 34.01], [2.84, 0.08, 34.17], [4.43, 3.01, 33.63], [4.44, 4.63, 33.72], [1.55, 5.41, 33.65], [1.63, 7.47, 33.7], [1.64, 1.62, 33.49], [1.52, 9.39, 33.26], [4.43, 8.93, 32.76], [0.11, 2.74, 32.74], [3.29, 2.39, 32.61], [0.24, 4.72, 32.44], [5.66, 10.3, 32.41]], "relaxed_positions_A": [[4.33, 10.2, 7.16], [1.54, 7.04, 7.21], [2.51, 6.18, 9.12], [3.22, 11.06, 9.21], [0.02, 8.53, 8.53], [1.35, 4.26, 10.09], [4.47, 1.53, 10.21], [4.18, 7.36, 10.36], [1.33, 9.95, 10.46], [0.01, 0.02, 11.75], [5.69, 5.77, 11.73], [2.84, 2.9, 11.73], [4.2, 10.03, 12.96], [1.62, 7.29, 13.08], [1.23, 1.52, 13.23], [4.35, 4.26, 13.35], [2.85, 5.77, 14.58], [2.85, 0.0, 14.58], [5.7, 8.66, 14.58], [1.35, 4.26, 15.81], [4.48, 1.52, 15.93], [4.08, 7.29, 16.09], [1.5, 10.03, 16.21], [5.7, 0.0, 17.44], [5.7, 5.77, 17.44], [2.85, 2.89, 17.44], [4.2, 10.03, 18.66], [1.62, 7.29, 18.79], [1.23, 1.52, 18.94], [4.35, 4.26, 19.06], [2.85, 5.77, 20.29], [2.85, 0.0, 20.29], [5.7, 8.66, 20.29], [1.35, 4.26, 21.52], [4.48, 1.52, 21.64], [4.08, 7.29, 21.79], [1.5, 10.03, 21.91], [5.7, 0.0, 23.14], [5.7, 5.77, 23.14], [2.85, 2.89, 23.14], [4.2, 10.03, 24.37], [1.62, 7.29, 24.49], [1.22, 1.51, 24.65], [4.36, 4.26, 24.76], [2.72, 5.72, 25.97], [2.92, 0.06, 26.01], [5.67, 8.61, 25.96], [1.8, 4.06, 27.42], [4.12, 1.5, 27.76], [4.09, 7.24, 27.48], [1.58, 9.9, 27.53], [0.11, 11.57, 28.33], [5.43, 5.14, 28.11], [4.56, 2.2, 30.95], [0.64, 0.42, 30.62], [4.36, 4.73, 30.4], [2.64, 0.58, 53.34], [3.99, 7.02, 53.36], [0.08, 8.15, 53.24], [2.87, 8.62, 53.34], [1.49, 2.03, 53.23], [4.3, 1.56, 52.79], [4.51, 9.41, 52.32], [4.47, 3.53, 52.34], [4.63, 5.54, 52.3], [2.04, 6.39, 52.45], [1.56, 7.95, 52.54], [0.07, 10.96, 51.91], [3.26, 10.99, 51.9], [1.58, 2.53, 51.73], [4.57, 0.46, 51.62], [0.33, 3.45, 51.25], [2.84, 3.5, 51.33], [4.53, 6.29, 50.86], [4.42, 7.96, 50.93], [1.56, 8.6, 50.98], [1.63, 10.77, 50.66], [1.69, 5.16, 50.82], [1.65, 1.37, 50.54], [4.52, 1.08, 50.12], [0.14, 6.08, 49.92], [3.27, 5.97, 49.88], [3.06, 2.41, 49.48], [3.0, 8.09, 49.52], [0.2, 8.16, 49.51], [0.24, 2.39, 49.44], [0.36, 10.26, 49.0], [2.9, 10.25, 49.02], [1.65, 3.7, 48.85], [4.49, 3.43, 48.47], [4.48, 11.31, 48.32], [4.49, 5.5, 48.29], [4.49, 7.74, 48.07], [1.63, 8.25, 48.03], [1.64, 9.9, 48.04], [0.06, 1.39, 47.59], [3.21, 1.4, 47.59], [1.63, 4.43, 47.43], [4.49, 2.35, 47.22], [0.36, 5.38, 47.06], [2.91, 5.38, 47.06], [4.49, 8.42, 46.61], [4.49, 10.08, 46.62], [1.63, 10.58, 46.57], [1.63, 1.27, 46.36], [1.63, 7.03, 46.35], [1.63, 3.36, 46.15], [4.49, 3.05, 45.77], [0.06, 8.09, 45.64], [3.21, 8.09, 45.64], [3.06, 4.43, 45.17], [3.06, 10.2, 45.17], [0.21, 10.2, 45.17], [0.21, 4.43, 45.17], [0.36, 0.76, 44.7], [2.91, 0.76, 44.7], [1.63, 5.8, 44.58], [4.49, 5.49, 44.19], [4.49, 1.82, 43.99], [4.49, 7.58, 43.99], [4.49, 9.82, 43.77], [1.63, 10.33, 43.73], [1.64, 0.43, 43.73], [0.06, 3.47, 43.28], [3.21, 3.48, 43.29], [1.63, 6.5, 43.12], [4.49, 4.43, 42.92], [0.36, 7.46, 42.75], [2.91, 7.46, 42.76], [4.49, 10.5, 42.31], [4.49, 0.61, 42.31], [1.63, 1.12, 42.27], [1.63, 3.35, 42.05], [1.63, 9.11, 42.04], [1.63, 5.44, 41.85], [4.49, 5.13, 41.46], [0.06, 10.17, 41.34], [3.21, 10.17, 41.34], [3.06, 6.51, 40.87], [3.06, 0.73, 40.87], [0.21, 0.73, 40.87], [0.21, 6.5, 40.87], [0.36, 2.84, 40.4], [2.91, 2.84, 40.4], [1.63, 7.88, 40.27], [4.49, 7.57, 39.89], [4.49, 3.9, 39.69], [4.49, 9.66, 39.68], [4.49, 0.35, 39.47], [1.63, 0.86, 39.42], [1.64, 2.51, 39.43], [0.06, 5.55, 38.98], [3.21, 5.55, 38.98], [1.63, 8.58, 38.82], [4.49, 6.51, 38.61], [0.36, 9.54, 38.45], [2.91, 9.54, 38.45], [4.49, 1.03, 38.0], [4.49, 2.69, 38.01], [1.63, 3.19, 37.96], [1.63, 5.42, 37.76], [1.63, 11.18, 37.72], [1.63, 7.51, 37.56], [4.49, 7.22, 37.18], [0.05, 0.69, 37.02], [3.21, 0.69, 37.04], [3.07, 8.59, 36.59], [3.06, 2.79, 36.56], [0.21, 2.81, 36.55], [0.2, 8.57, 36.56], [0.36, 4.88, 36.11], [2.9, 4.91, 36.11], [1.63, 9.91, 35.92], [4.48, 9.6, 35.51], [4.47, 5.9, 35.42], [4.47, 0.14, 35.35], [4.47, 2.34, 35.14], [1.66, 2.96, 35.06], [1.64, 4.62, 35.11], [5.7, 7.48, 34.74], [3.2, 7.51, 34.79], [1.67, 10.56, 34.42], [4.45, 8.45, 34.3], [0.34, 11.54, 34.03], [2.86, 0.07, 34.19], [4.42, 3.03, 33.69], [4.44, 4.65, 33.75], [1.57, 5.42, 33.69], [1.63, 7.48, 33.74], [1.65, 1.62, 33.57], [1.51, 9.4, 33.28], [4.43, 8.91, 32.79], [0.1, 2.75, 32.76], [3.28, 2.4, 32.65], [0.24, 4.74, 32.5], [5.64, 10.31, 32.46]], "largest_force_eV_per_A": 0.064}, "notes_on_the_results": {"warnings": ["ZnIn₂Se₄'s bare levels, and so the dipole, are those of its partly filled plane, and may be far from a real surface's. So may the line-up, where the crystals hardly bond.", "Mg₂SiO₄'s bare levels, and so the dipole, are those of its partly filled plane, and may be far from a real surface's. So may the line-up, where the crystals hardly bond.", "The joined cell has rearranged, moving an atom of In in ZnIn₂Se₄ by 2.8 Å, and another search could end elsewhere.", "Alone, the slab of Mg₂SiO₄ has rearranged, moving an atom of Mg by 1.4 Å. Its bare levels are that slab's, and the work is measured against it."]}, "run_times": ["structure search with the learned potential PET-MAD and D3 (196 atoms): 598 s on 16 vCPUs (AMD EPYC).", "r²SCAN+rVV10 potentials and edges of a bulk crystal in our DFT code, 2 runs (7 to 28 atoms): 6 to 7 s each on 16 vCPUs (AMD EPYC, Intel Xeon).", "HSE06 band edges of a bulk crystal in our DFT code, 2 runs (7 to 28 atoms): 12 to 14 s each on 16 vCPUs (AMD EPYC, Intel Xeon).", "r²SCAN+rVV10 relaxation of a slab in our DFT code, 3 runs (56 to 196 atoms): 69 to 2,505 s each on 16 vCPUs (AMD EPYC, Intel Xeon).", "r²SCAN+rVV10 single point of a slab in our DFT code, 3 runs (56 to 196 atoms): 34 to 387 s each on 16 vCPUs (AMD EPYC, Intel Xeon)."]}